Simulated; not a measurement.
{"material": "Pm-3m CuAu₃(111) on P2₁ Te₂O₅(10-1)", "family": "metals on semiconductors and insulators", "design": {"substrate": "Te2O5", "film": "CuAu3", "fit": 1}, "method": "One abrupt interface between two stoichiometric slabs in vacuum, at 0 K, with the film strained to the substrate. Indices are on the axes of each space group's standard setting. Each crystal was relaxed beforehand in r²SCAN+rVV10 in VASP. The learned potential PET-MAD ranked its faces and endings, and with D3 chose the arrangement, and but for magnetic metals and some other magnets set the film's thinning and inner displacements and each slab's far face, which DFT holds as they are. r²SCAN+rVV10 in our DFT code (PAW, 480 eV, dipole correction) relaxed up to 6 Å on each side of the interface, and the same atoms of each slab alone, for up to three pairs of endings. The values are those of the pair with the highest work of separation less the cost of its two cuts, which is the potential's less what the bare slabs gain in DFT. Band edges are those of the unstrained bulk crystals in HSE06, plus any spin–orbit shift from r²SCAN in VASP, lined up by the atoms' potentials in each slab's middle, and followed to the interface along any field there.", "check_against_measurements": {"summary": "The barriers were compared with published measurements on 249 pairs, whatever face was measured and with a pair's two barriers related by its measured gap, and were 0.45 eV off for electrons and 0.53 for holes (root mean square), with the largest misses on wide gaps. Their differences between two substrates under one metal beat predicting none, though for electrons only narrowly without the gaps of over 5 eV, but those between two metals on one substrate didn't: they were 0.44 eV off against 0.38, though 70% of those measured at 0.2 eV or more had the right sign. The works were compared with those of 62 pairs, mostly from liquid drops on ceramics or glass and then raised by 28% (the median by which the solid metals' calculated surface energies exceed their liquids' measured surface tensions), and were 0.76 J/m² too high on average, most of all on nitrides, SiC and diamond, and their differences were worse than predicting none (1.04 against 0.54 J/m²). The dipole is unchecked. Where two metals' barriers were calculated to differ by 0.65 eV or more, the measured difference was typically a third of that, so a ranking of metals is the calculation's, and may not hold in real contacts. The 25 electron barriers that were calculated at 0.6 eV or less, with 1.5 eV or more for holes, were 0.5 eV too low on average. About a fifth of the library was added after this comparison: most of its magnets, ordered alloys and semimetals, every crystal of over 24 atoms, and those with Pr, Nd or a noble gas. Eleven electron barriers with those metals, seven of them Cr's, were then 0.77 eV off, or 0.43 without Cr on BN, which was 2.2 eV too low. Three more were stopped unfinished.", "properties": {"electron barrier": {"bar": "missed, with an error in a change of substrate of 0.63 eV, against a bar of 0.40 and 1.31 for predicting no change", "least_change_taken_as_resolved": "0.65 eV"}, "hole barrier": {"bar": "missed, with an error in a change of substrate of 0.80 eV, against a bar of 0.40 and 1.71 for predicting no change", "least_change_taken_as_resolved": "0.8 eV"}}, "failed": {"a barrier's change between two metals on one substrate": "an error of 0.44 eV, against a bar of 0.40 and 0.38 for predicting no change", "work of separation": "an error in a change of 1.04 J/m², against a bar of 0.45 and 0.54 for predicting no change"}}, "known_limit": "Against measurements of liquid metals on crystals with a gap, this method's works of separation did worse than predicting no change. They are those of ideal, clean faces, and can be many times the measured ones, above all on diamond, SiC and nitrides.", "warnings": ["Nothing tests how far the two crystals would react in time, or whether this interface could be grown. Other faces, endings or oxygen contents can give very different values."], "substrate": {"formula": "Te2O5", "space_group": "P2_1", "lattice_lengths_A": [5.371, 4.681, 7.903], "face": "(10-1)", "cells_in_the_ending": 1, "outer_planes_before_relaxing": "O₂, Te₂ at 0.9 Å, O₂ at 1.5 Å, O at 1.9 Å", "on_the_relaxed_bare_face": "each element's outermost atom lies at a depth of 0.0 Å for O and 1.1 Å for Te", "hse06_gap_eV": 3.33, "r2scan_rvv10_gap_without_spin_orbit_coupling_eV": 2.56, "spin_orbit_coupling_included": true, "bare_ionisation_energy_eV": 8.48, "bare_electron_affinity_eV": 5.14}, "film": {"formula": "CuAu3", "space_group": "Pm-3m", "lattice_lengths_A": [3.999, 3.999, 3.999], "face": "(111)", "cells_in_the_ending": 1, "outer_planes_before_relaxing": "CuAu₃, CuAu₃ at 2.3 Å", "on_the_relaxed_bare_face": "each element's outermost atom lies at a depth of 0.0 Å for Au and 0.2 Å for Cu", "note": "The lattice lengths are the unstrained crystal's, and the bare levels the strained film's.", "bare_work_function_eV": 5.3}, "fit": "3 cells of CuAu₃(111) on 2 of Te₂O₅(10-1), with [11-2] along [010], in 77.8 Å² and 172 atoms; the film is strained by −2.0% and −4.4% in the plane and +3.9% along its normal", "values": {"electron_barrier_eV": 1.25, "hole_barrier_eV": 2.08, "work_of_separation_J_per_m2": 0.89, "shortest_distance_across_A": 1.9, "interface_dipole_eV": -1.09}, "standard_errors": {}, "definitions": {"electron_barrier_eV": "The substrate's conduction edge less the Fermi level.", "hole_barrier_eV": "The Fermi level less the substrate's valence edge.", "work_of_separation_J_per_m2": "The energy to part the interface into two relaxed slabs, with the film still strained.", "shortest_distance_across_A": "The shortest distance between an atom of the substrate and one of the film.", "interface_dipole_eV": "How far joining raises the film's levels against the substrate's, from where a common vacuum level puts them."}, "search": ["the learned potential PET-MAD, with D3's dispersion, relaxed 32 placings, and has a work of separation of 0.91 J/m² for this one", "Te₂O₅ ends, before relaxing and in one cell of its face, in O₂, Te₂ at 0.9 Å, O₂ at 1.5 Å, O at 1.9 Å", "CuAu₃ ends, before relaxing and in one cell of its face, in CuAu₃, CuAu₃ at 2.3 Å"], "other_endings": [], "bonding": "shortest distance across 1.90 Å (Cu–O, the film's atom first); contacts within 1.17 times their covalent radii and 0.7 Å of both atoms' shortest: Cu–O 2.6 per nm² at 1.90–1.91 Å, Au–O 2.6 per nm² at 2.13–2.17 Å, Au–Te 3.9 per nm² at 2.74–3.19 Å", "structure": {"cell_A": [[-9.362, 0.0, 0.0], [-4.681, -8.311, 0.0], [0.0, 0.0, 44.8]], "symbols": "O O Te Te O O O O O O Te Te O O O O Te Te O O O O O O Te Te O O O O Te Te O O O O O O Te Te O O O O Te Te O O O O O O Te Te O O O O Te Te O O O O O O Te Te O O O O Te Te O O O O O O Te Te O O O O Te Te O O O O O O Te Te O O O O Te Te O O O O O O Te Te O O Cu Au Au Au Cu Au Au Au Cu Au Au Au Cu Au Au Au Cu Au Au Au Cu Au Au Au Cu Au Au Au Cu Au Au Au Cu Au Au Au Cu Au Au Au Cu Au Au Au Cu Au Au Au Cu Au Au Au Cu Au Au Au Cu Au Au Au", "substrate_atoms": 112, "positions_from_the_learned_potential_A": [[-6.05, -1.43, 7.45], [-5.6, -6.95, 6.94], [-9.46, -2.91, 8.05], [-5.2, -8.16, 8.2], [-7.77, -3.71, 8.7], [-8.54, -1.23, 8.5], [-8.54, -6.95, 9.02], [-6.21, -8.26, 9.8], [-6.5, -5.56, 9.99], [-5.42, -3.03, 9.9], [-7.51, -7.09, 10.63], [-7.09, -3.8, 10.55], [-8.38, -0.31, 11.28], [-8.62, -5.72, 11.49], [-6.31, -7.14, 12.19], [-6.0, -4.25, 12.34], [-9.35, -0.77, 13.03], [-5.19, -5.77, 13.06], [-7.71, -1.41, 13.65], [-8.92, -7.33, 13.66], [-8.65, -4.67, 14.03], [-6.31, -6.0, 14.6], [-6.58, -3.34, 14.97], [-5.37, -0.94, 14.98], [-7.53, -4.9, 15.57], [-7.01, -1.59, 15.6], [-8.38, -6.41, 16.22], [-8.64, -3.57, 16.47], [-6.3, -4.97, 17.09], [-6.04, -2.12, 17.34], [-9.35, -6.95, 17.96], [-5.19, -3.64, 17.99], [-7.71, -7.59, 18.58], [-8.92, -5.19, 18.58], [-8.65, -2.53, 18.95], [-6.31, -3.87, 19.53], [-6.58, -1.21, 19.9], [-5.37, -7.12, 19.91], [-7.53, -2.76, 20.5], [-7.01, -7.76, 20.53], [-8.36, -4.32, 21.15], [-8.64, -1.43, 21.41], [-6.29, -2.83, 22.06], [-6.0, -8.27, 22.3], [-9.68, -4.72, 22.71], [-5.12, -1.46, 22.98], [-8.2, -5.76, 23.45], [-8.9, -3.12, 23.48], [-8.48, -0.4, 23.88], [-6.16, -1.67, 24.58], [-6.44, -7.24, 24.89], [-5.84, -4.72, 24.57], [-7.5, -0.59, 25.54], [-7.41, -5.62, 25.22], [-8.42, -2.15, 26.12], [-8.67, -7.34, 26.1], [-1.37, -1.43, 7.45], [-10.28, -6.95, 6.94], [-4.78, -2.91, 8.05], [-9.88, -8.16, 8.2], [-3.09, -3.71, 8.7], [-3.86, -1.23, 8.5], [-13.22, -6.95, 9.02], [-10.89, -8.26, 9.8], [-11.18, -5.56, 9.99], [-10.1, -3.03, 9.9], [-12.19, -7.09, 10.63], [-2.41, -3.8, 10.55], [-3.7, -0.31, 11.28], [-3.94, -5.72, 11.49], [-10.99, -7.14, 12.19], [-10.68, -4.25, 12.34], [-4.67, -0.77, 13.03], [-9.87, -5.77, 13.06], [-3.03, -1.41, 13.65], [-4.24, -7.33, 13.66], [-3.97, -4.67, 14.03], [-10.99, -6.0, 14.6], [-1.9, -3.34, 14.97], [-0.69, -0.94, 14.98], [-2.85, -4.9, 15.57], [-2.33, -1.59, 15.6], [-3.7, -6.41, 16.22], [-3.96, -3.57, 16.47], [-10.98, -4.97, 17.09], [-1.36, -2.12, 17.34], [-4.67, -6.95, 17.96], [-9.87, -3.64, 17.99], [-12.39, -7.59, 18.58], [-4.24, -5.19, 18.58], [-3.97, -2.53, 18.95], [-10.99, -3.87, 19.53], [-1.9, -1.21, 19.9], [-10.05, -7.12, 19.91], [-2.85, -2.76, 20.5], [-11.69, -7.76, 20.53], [-3.68, -4.32, 21.14], [-3.96, -1.42, 21.39], [-1.6, -2.83, 22.06], [-10.69, -8.27, 22.3], [-5.02, -4.71, 22.7], [-9.81, -1.46, 22.99], [-3.52, -5.78, 23.39], [-4.21, -3.12, 23.46], [-3.77, -0.41, 23.84], [-1.51, -1.68, 24.6], [-11.18, -7.26, 24.91], [-10.55, -4.72, 24.59], [-2.81, -0.53, 25.52], [-12.12, -5.63, 25.17], [-3.84, -1.97, 26.26], [-13.36, -7.51, 26.31], [-7.11, -1.91, 37.62], [-4.77, -6.08, 37.85], [-4.77, -3.29, 37.85], [-7.12, -4.69, 37.86], [-8.69, -4.68, 35.38], [-6.35, -3.3, 35.36], [-6.35, -6.06, 35.36], [-8.7, -1.91, 35.36], [-5.59, -4.68, 32.96], [-7.93, -0.52, 32.96], [-7.93, -3.29, 32.96], [-5.59, -1.91, 32.96], [-7.18, -1.9, 30.56], [-4.83, -6.06, 30.57], [-4.83, -3.29, 30.57], [-7.17, -4.67, 30.6], [-8.77, -4.67, 28.38], [-6.4, -3.3, 28.14], [-6.4, -0.53, 28.07], [-8.75, -1.99, 28.25], [-7.11, -7.45, 37.62], [-9.45, -3.31, 37.85], [-9.45, -0.52, 37.85], [-2.44, -1.92, 37.86], [-4.01, -1.91, 35.38], [-1.67, -0.53, 35.36], [-11.03, -3.29, 35.36], [-8.7, -7.45, 35.36], [-10.27, -1.91, 32.96], [-7.93, -6.06, 32.96], [-3.25, -0.52, 32.96], [-5.59, -7.45, 32.96], [-7.18, -7.45, 30.56], [-9.53, -3.26, 30.62], [-9.54, -0.5, 30.5], [-2.51, -1.89, 30.54], [-4.08, -1.94, 28.16], [-1.72, -0.51, 28.06], [-6.41, -6.03, 28.15], [-8.76, -7.37, 28.28], [-11.79, -4.68, 37.62], [-4.77, -0.54, 37.85], [-9.45, -6.06, 37.85], [-11.8, -7.46, 37.86], [-13.37, -7.45, 35.38], [-11.03, -6.07, 35.36], [-6.35, -0.52, 35.36], [-4.02, -4.68, 35.36], [-10.27, -7.45, 32.96], [-3.25, -3.29, 32.96], [-12.61, -6.06, 32.96], [-10.27, -4.68, 32.96], [-11.86, -4.67, 30.55], [-4.86, -0.55, 30.52], [-9.53, -6.08, 30.63], [-11.86, -7.47, 30.55], [-13.45, -7.41, 28.22], [-11.1, -6.02, 28.17], [-11.1, -3.32, 28.13], [-4.07, -4.67, 28.12]], "relaxed_positions_A": [[-6.05, -1.43, 7.45], [-5.6, -6.95, 6.94], [-9.46, -2.91, 8.05], [-5.2, -8.16, 8.2], [-7.77, -3.71, 8.7], [-8.54, -1.23, 8.5], [-8.54, -6.95, 9.02], [-6.21, -8.26, 9.8], [-6.5, -5.56, 9.99], [-5.42, -3.03, 9.9], [-7.51, -7.09, 10.63], [-7.09, -3.8, 10.55], [-8.38, -0.31, 11.28], [-8.62, -5.72, 11.49], [-6.31, -7.14, 12.19], [-6.0, -4.25, 12.34], [-9.35, -0.77, 13.03], [-5.19, -5.77, 13.06], [-7.71, -1.41, 13.65], [-8.92, -7.33, 13.66], [-8.65, -4.67, 14.03], [-6.31, -6.0, 14.6], [-6.58, -3.34, 14.97], [-5.37, -0.94, 14.98], [-7.53, -4.9, 15.57], [-7.01, -1.59, 15.6], [-8.38, -6.41, 16.22], [-8.64, -3.57, 16.47], [-6.3, -4.97, 17.09], [-6.04, -2.12, 17.34], [-9.35, -6.95, 17.96], [-5.19, -3.64, 17.99], [-7.71, -7.59, 18.58], [-8.92, -5.19, 18.58], [-8.65, -2.53, 18.95], [-6.31, -3.87, 19.53], [-6.58, -1.21, 19.9], [-5.37, -7.12, 19.91], [-7.53, -2.76, 20.5], [-7.01, -7.76, 20.53], [-8.36, -4.3, 21.15], [-8.62, -1.43, 21.41], [-6.28, -2.81, 22.03], [-5.99, -8.28, 22.27], [-9.72, -4.7, 22.7], [-5.12, -1.46, 22.98], [-8.26, -5.75, 23.42], [-8.92, -3.12, 23.46], [-8.52, -0.39, 23.89], [-6.21, -1.68, 24.51], [-6.46, -7.22, 24.83], [-5.9, -4.71, 24.51], [-7.48, -0.57, 25.54], [-7.45, -5.65, 25.16], [-8.51, -2.08, 26.09], [-8.67, -7.32, 26.06], [-1.37, -1.43, 7.45], [-10.28, -6.95, 6.94], [-4.78, -2.91, 8.05], [-9.88, -8.16, 8.2], [-3.09, -3.71, 8.7], [-3.86, -1.23, 8.5], [-13.22, -6.95, 9.02], [-10.89, -8.26, 9.8], [-11.18, -5.56, 9.99], [-10.1, -3.03, 9.9], [-12.19, -7.09, 10.63], [-2.41, -3.8, 10.55], [-3.7, -0.31, 11.28], [-3.94, -5.72, 11.49], [-10.99, -7.14, 12.19], [-10.68, -4.25, 12.34], [-4.67, -0.77, 13.03], [-9.87, -5.77, 13.06], [-3.03, -1.41, 13.65], [-4.24, -7.33, 13.66], [-3.97, -4.67, 14.03], [-10.99, -6.0, 14.6], [-1.9, -3.34, 14.97], [-0.69, -0.94, 14.98], [-2.85, -4.9, 15.57], [-2.33, -1.59, 15.6], [-3.7, -6.41, 16.22], [-3.96, -3.57, 16.47], [-10.98, -4.97, 17.09], [-1.36, -2.12, 17.34], [-4.67, -6.95, 17.96], [-9.87, -3.64, 17.99], [-12.39, -7.59, 18.58], [-4.24, -5.19, 18.58], [-3.97, -2.53, 18.95], [-10.99, -3.87, 19.53], [-1.9, -1.21, 19.9], [-10.05, -7.12, 19.91], [-2.85, -2.76, 20.5], [-11.69, -7.76, 20.53], [-3.68, -4.3, 21.14], [-3.95, -1.43, 21.39], [-1.59, -2.81, 22.03], [-10.67, -8.28, 22.27], [-5.06, -4.7, 22.68], [-9.8, -1.45, 22.99], [-3.58, -5.77, 23.37], [-4.24, -3.13, 23.45], [-3.81, -0.42, 23.86], [-1.55, -1.68, 24.52], [-11.2, -7.24, 24.84], [-10.62, -4.71, 24.53], [-2.79, -0.54, 25.52], [-12.17, -5.65, 25.12], [-3.87, -1.94, 26.24], [-13.32, -7.43, 26.26], [-7.08, -1.91, 37.59], [-4.74, -6.08, 37.82], [-4.74, -3.29, 37.82], [-7.09, -4.69, 37.83], [-8.66, -4.68, 35.35], [-6.32, -3.3, 35.33], [-6.32, -6.06, 35.33], [-8.67, -1.91, 35.33], [-5.56, -4.68, 32.93], [-7.9, -0.52, 32.93], [-7.9, -3.29, 32.93], [-5.56, -1.91, 32.93], [-7.19, -1.89, 30.52], [-4.81, -6.05, 30.55], [-4.82, -3.28, 30.55], [-7.16, -4.66, 30.58], [-8.78, -4.64, 28.39], [-6.42, -3.27, 28.15], [-6.41, -0.5, 28.06], [-8.77, -1.97, 28.2], [-7.08, -7.46, 37.59], [-9.42, -3.31, 37.82], [-9.42, -0.52, 37.82], [-2.41, -1.92, 37.83], [-3.98, -1.91, 35.35], [-1.64, -0.53, 35.33], [-11.0, -3.29, 35.33], [-8.67, -7.45, 35.33], [-10.24, -1.91, 32.93], [-7.9, -6.06, 32.93], [-3.22, -0.52, 32.93], [-5.56, -7.45, 32.93], [-7.18, -7.46, 30.52], [-9.52, -3.25, 30.59], [-9.54, -0.49, 30.46], [-2.5, -1.87, 30.51], [-4.1, -1.94, 28.13], [-1.73, -0.46, 28.05], [-6.43, -6.0, 28.16], [-8.78, -7.31, 28.23], [-11.76, -4.69, 37.59], [-4.74, -0.54, 37.82], [-9.42, -6.06, 37.82], [-11.77, -7.46, 37.83], [-13.34, -7.45, 35.35], [-11.0, -6.07, 35.33], [-6.32, -0.52, 35.33], [-3.99, -4.68, 35.33], [-10.24, -7.45, 32.93], [-3.22, -3.29, 32.93], [-12.58, -6.06, 32.93], [-10.24, -4.68, 32.93], [-11.84, -4.66, 30.56], [-4.85, -0.55, 30.46], [-9.51, -6.09, 30.61], [-11.86, -7.48, 30.52], [-13.47, -7.34, 28.16], [-11.13, -5.98, 28.21], [-11.12, -3.29, 28.12], [-4.08, -4.63, 28.12]], "largest_force_eV_per_A": 0.04}, "run_times": ["structure search with the learned potential PET-MAD and D3 (172 atoms): 497 s on 16 vCPUs (AMD EPYC).", "r²SCAN+rVV10 potentials and edges of a bulk crystal in our DFT code (14 atoms): 13 s on 16 vCPUs (AMD EPYC).", "HSE06 band edges of a bulk crystal in our DFT code (14 atoms): 17 s on 16 vCPUs (AMD EPYC).", "r²SCAN+rVV10 relaxation of a slab in our DFT code, 3 runs (60 to 172 atoms): 66 to 601 s each on 16 vCPUs (AMD EPYC).", "r²SCAN+rVV10 single point of a slab in our DFT code, 3 runs (60 to 172 atoms): 69 to 691 s each on 16 vCPUs (AMD EPYC)."]}